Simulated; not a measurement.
{"property": "local vibrational modes of a defect", "host": "anatase TiO₂", "formula": "TiO2", "defect": "N on a site of O paired with Y on a site of Ti", "symbol": "N_O–Y_Ti", "charge": "+1", "space_group_of_the_host": "I4_1/amd", "series": ["Local modes of N on a site of O paired with another defect, in anatase TiO₂", "Local modes of N_O–Y_Ti in anatase TiO₂, by charge", "Local modes of N_O–Y_Ti(+1) across hosts"], "method": "Every value is calculated by DFT, and not measured, in the plane-wave PAW program VASP 6.6.1, and is in the meta-GGA r²SCAN unless it's under another method's name. The cell has 72 sites, on the lattice of r²SCAN in our DFT code, with one mean-value k-point, a cutoff of 500 eV and the PAW files N_GW_new, O_GW_new, Ti_sv_GW and Y_sv. Its charge has a uniform background, and its forces no correction for that. Each run began with a rough one in PBEsol, from neutral atoms, whose mismatch in charge can set off a BRMIX warning there. The form and spin that it starts from were the lowest at this charge in HSE06, in a search of many sites, shapes and spins in our DFT code, on an earlier build, in which this charge is stable for some Fermi levels. That leaves out states whose carrier spreads into the host's bands. Such a search misses a lower form in about 4% of cases. r²SCAN relaxed that start, and moved the light atom (N#1) by ±0.02 Å along three axes. The other force constants began as the perfect supercell's in r²SCAN, with guessed springs for new bonds. Those that a local mode needs were then calculated, by further moves along it, until at least 95% of it lay along calculated moves. That analysis is by our own code. To compare methods, the screened hybrid HSE06 and the GGAs PBEsol and RPBE were each set to relax the defect in that cell, and to move it there along the highest of those modes, up to three (only the highest of a degenerate set), allowing for a small change in their shape. All keep that one lattice. Each method's own would change its values. There is no dispersion term, spin–orbit coupling, temperature or zero-point expansion of the lattice.", "lab_check": "For modes of heavier atoms, r²SCAN passed a check against 45 measured lines in semiconductors, with none in an oxide. It found no mode for one. Its harmonic values of the rest were 2.0% off on average and 9% at worst, and its changes between defects in one host were 8% off, with the right sign in 269 of the 270 that were over 3%. HSE06 was about 2% off, and PBEsol and RPBE 3 to 4% too low. Over both H and heavier atoms, 45 isotope shifts were 4.6% off. Most of the measured lines were read in abstracts, reviews and tables, and no mode in a gap of the host's bands was among them.", "known_error": "In 95 defects in oxides, nitrides and other crystals with wide gaps, a cell of about twice this size changed local modes by 0.5% on average and 2.6% at most, but for one that relaxed otherwise. A 2×2×2 k-mesh changed those of about 120 defects by 0.2% on average and 3% at most. Harder PAW files at 950 eV changed 115 defects' modes by 0.5% on average and 7% at most. Moving every atom changed three defects' by at most 0.2%. A mode near a band's edge can count as local in one cell and not in another, and one can be missed if it's weakly localised, above all in a gap, or if it lies mostly on a displaced neighbour. Under 1,000 cm⁻¹ HSE06's values, which come from its forces, are now and then rough. ", "definitions": "A local mode here lies outside the perfect crystal's phonon bands (over 1% above their top, or in a gap and 2.5% clear of them), and has at least 30% of its kinetic energy on the light atoms and their neighbours. The defect's other atoms may have modes of their own, which are given apart, and only where they were calculated and lie over 2% above the bands. The point group is that of the atoms within about 3 Å of the defect, to 0.05 Å. Modes that it makes degenerate are given as one, at their mean, since the cell's shape and its k-points can split them, and can lower the point group too. Wavenumbers are harmonic unless they're called anharmonic, and are for each element's commonest isotope. Whether a mode shows in infrared absorption or Raman scattering isn't calculated. A light atom's force constants and own wavenumbers are with every other atom held, along its three principal axes, and aren't lines of a spectrum. Its quartiles are those of the wavenumbers among which its kinetic energy along that axis is shared once all atoms move. Inside the host's bands these are rough, since they rest mostly on the perfect crystal's force constants, and are no sharp lines. A small v is a vacancy.", "structure_in_r²SCAN": {"shape": "One N lies 0.71 Å from a 3-fold site of O, with 1 O at 1.35 Å, 2 Ti at 1.97 to 2.11 Å and 1 Y at 2.41 Å. One Y lies on a 6-fold site of Ti, with 5 O at 2.11 to 2.27 Å and 1 N at 2.41 Å. Those two atoms are 2.41 Å apart. Of the host's other atoms, these have drawn apart: Ti–O from 1.93 to 2.56 Å.", "point_group": "C1", "atoms_Å": {"N#1": "0.000 0.000 0.000", "O#2": "0.031 0.984 0.922", "Ti#3": "-0.007 1.620 -1.123", "Ti#4": "0.033 -0.775 1.960", "Y#5": "0.054 -2.292 -0.745"}, "largest_force_left_eV/Å": 0.007}, "electrons_in_r²SCAN": {"net_spin_μB": 1, "moments_in_the_atoms'_spheres_μB": {"N#1": 0.5, "O#2": 0.26}, "least_gap_within_one_spin_at_the_k_point_eV": 2.5, "energies_of_other_net_spins_above_it_unrelaxed_eV": {"3 μB": 3.01}}, "top_of_the_host's_phonon_bands_in_r²SCAN": "886 cm⁻¹, from the force constants of a perfect cell of 162 sites. Those lack the long-range field of the longest longitudinal optical waves, which may lie higher, or in a gap. Without that field a gap among the optical bands can also close, and a mode in it then isn't listed.", "local_modes": [{"r²SCAN_wavenumber_cm⁻¹": 1136, "degeneracy": 1, "lies": "28% above the host's phonon bands", "motion": "It mainly stretches O#2–N#1.", "shares_of_its_kinetic_energy": {"N#1": 0.54, "O#2": 0.45}, "moves_for_a_longest_of_1": {"N#1": "-0.02 -0.76 -0.65", "O#2": "0.02 0.63 0.58"}, "changes_of_bonds_with_those_moves": {"N#1–O#2": 1.85, "N#1–Ti#3": 0.27, "N#1–Ti#4": 0.34, "N#1–Y#5": -0.94}, "direction_of_N#1's_move": "50° from the c axis", "isotopes_in_r²SCAN": [{"change": "¹⁵N in place of ¹⁴N at N#1", "wavenumber_cm⁻¹": 1116, "shift_cm⁻¹": -20.7}, {"change": "¹⁸O in place of ¹⁶O at O#2", "wavenumber_cm⁻¹": 1108, "shift_cm⁻¹": -28.7}], "by_method_cm⁻¹": {"r²SCAN": 1136, "HSE06": 1209, "PBEsol": 1150, "RPBE": 1121, "r²SCAN with harder PAW files at 950 eV": 1143}, "methods'_range_as_%_of_their_mean": 7.6}], "light_atoms_in_r²SCAN": [{"atom": "N#1", "neighbours_Å": {"O#2": 1.349, "Ti#3": 1.971, "Ti#4": 2.108, "Y#5": 2.41}, "principal_axes": [{"axis": "-0.02 -0.79 -0.61", "force_constant_eV/Å²": 37.8, "own_wavenumber_cm⁻¹": 856, "quartiles_cm⁻¹": [240, 1140, 1140]}, {"axis": "0.01 -0.61 0.79", "force_constant_eV/Å²": 20.5, "own_wavenumber_cm⁻¹": 631, "quartiles_cm⁻¹": [620, 640, 740]}, {"axis": "1.00 -0.01 -0.02", "force_constant_eV/Å²": 3.32, "own_wavenumber_cm⁻¹": 254, "quartiles_cm⁻¹": [190, 220, 290]}]}], "bonds_by_method_Å": {"N#1–O#2": {"r²SCAN": 1.349, "HSE06": 1.334, "PBEsol": 1.342, "RPBE": 1.354, "r²SCAN with harder PAW files at 950 eV": 1.347}}, "host_crystal": {"primitive_cell_Å": ["-3.7775 0.0000 0.0000", "0.0000 -3.7775 0.0000", "1.8888 1.8888 4.7904"], "supercell_matrices": {"72 sites": [[-1, -1, -2], [-2, 2, 0], [3, 1, 1]]}}, "run_times": ["r²SCAN relaxation, force constants and local modes, in VASP, in the small cell (72 atoms): 4,436 s on 16 vCPUs (AMD EPYC).", "HSE06 relaxation and displacements, in VASP, in the small cell (72 atoms): 8,103 s on 32 vCPUs (Intel Xeon).", "PBEsol relaxation and displacements, in VASP, in the small cell (72 atoms): 2,066 s on 16 vCPUs (AMD EPYC).", "RPBE relaxation and displacements, in VASP, in the small cell (72 atoms): 2,209 s on 16 vCPUs (AMD EPYC).", "r²SCAN relaxation and displacements, in VASP, in the small cell, with harder PAW files at 950 eV (72 atoms): 10,117 s on 16 vCPUs (AMD EPYC).", "r²SCAN single point at another spin, in VASP, in the small cell (72 atoms): 275 s on 16 vCPUs (AMD EPYC)."]}